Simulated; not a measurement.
{"formula": "Cs2HgTiS4", "space_group": "Fddd", "property": "effective masses", "method": {"name": "r²SCAN+rVV10 without spin–orbit coupling or phonons, as the bare bands' conductivity masses, averaged over each edge's carriers at 300 K", "program": "The DFT code and BoltzTraP2 26.3.1"}, "notes": ["A carrier's mass is the harmonic mean over directions.", "The distance to the next band is the least at one k-point, among the states within 0.1 eV of the edge.", "A density-of-states mass gives the effective density of states at 300 K, and can lie under the conductivity mass where a band isn't parabolic.", "Coordinates of k are in the reciprocal axes of the conventional cell.", "The remaining notes are on the crystal's structure and ground state.", "The gap in r²SCAN+rVV10 is typically 20 to 30% too narrow, by our tests."], "caution": "Some of these results are doubtful; see the notes after them.", "values": {"electron_mass_mₑ": 9.9, "electron_masses_by_direction_mₑ": {"along a": 6.1, "along b": 13, "along c": 17}, "electron_density_of_states_mass_mₑ": 7.3, "effective_density_of_conduction_states_at_300_K_per_cm3": 4.9e+20, "conduction_bottom_at": "Γ", "distance_to_the_next_conduction_band_eV": 0.0, "hole_mass_mₑ": 2.0, "hole_masses_by_direction_mₑ": {"along a": 0.79, "along b": 5.1, "along c": 35}, "hole_density_of_states_mass_mₑ": 5.7, "effective_density_of_valence_states_at_300_K_per_cm3": 3.4e+20, "valence_top_at": "near k = (0.5, 0, 0.33)", "distance_to_the_next_valence_band_eV": 0.0}, "structure": {"origin_choice": 2, "cell": {"a": 5.983, "b": 13.969, "c": 24.365}, "sites": [["Cs", "16g", 0.125, 0.125, 0.4455], ["Hg", "8a", 0.125, 0.125, 0.125], ["Ti", "8b", 0.125, 0.125, 0.625], ["S", "32h", 0.0891, 0.2786, 0.929]], "relaxed_in": "r²SCAN+rVV10", "starting_structure": "a guess, made by putting other elements into another crystal's structure, and relaxing or resizing it with learned potentials"}, "ground_state": {"method": "r²SCAN+rVV10", "program": "dft", "energy_above_hull_meV_per_atom": 11, "magnetic_order": "none"}, "notes_on_the_results": {"on_the_method": {"known_error": "We have no test on bands as narrow as its electrons', whose masses depend strongly on the functional, and whose real carriers often hop as small polarons, while in our tests the holes' masses of nine semiconductors were 13% off HSE06's."}}, "run_times": {"this_property": ["r²SCAN+rVV10 single point with band energies, 5 runs (16 atoms, 20 k-points): from 15 s (bands at 252 k-points) to 27 s (bands at 320 k-points) on 16 vCPUs, summing to 99 s.", "r²SCAN+rVV10 single point with band energies (16 atoms, 20 k-points, bands at 1 k-point): 6 s on 4 vCPUs (AMD EPYC).", "BoltzTraP2, band interpolation and Boltzmann transport (16 atoms, 14 bands, 410 irreducible k-points): 6 s on 4 vCPUs (Intel Xeon).", "Together these used 27 vCPU-minutes."]}}